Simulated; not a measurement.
{"formula": "Sr2C2At", "space_group": "C2/c", "property": "relaxed structure and formation energy", "method": {"name": "r²SCAN+rVV10", "program": "our DFT code", "known_error": "On compounds with a large volume per atom in our tests, it missed measured formation enthalpies by 0.06 eV per atom and volumes by 1.7% on average."}, "notes": ["A learned potential took the relaxation's first steps, and DFT finished it. No distortion of lower symmetry was looked for, except any that an order of spins or orbitals brings, so the crystal may be unstable against one.", "The values with spin–orbit coupling rest on a further run, with no atom moved. All the others leave it out. In our tests on six compounds, our DFT code and VASP differed by 0.01 eV per atom on average in the coupling's effect on the formation energy.", "The hull is built from a list of measured and predicted phases of these elements, in the same method. Most of those were relaxed by a learned potential and then loosely by DFT, which in a few left the potential's cell as it was.", "The states at the Fermi level are averaged over about 0.1 eV.", "Our list of phases has no other structure of this formula, so none was compared.", "Nearly all the compounds of At from which the hull is built are copies of like elements' compounds, so a missing competing phase is likelier than usual.", "Spin–orbit coupling, left out unless a result names it, is strong in At. In our r²SCAN tests it raised four astatides' formation energies by 0.2 eV per At atom, lowered KAtF₄'s by as much, and narrowed the astatides' gaps by up to 0.9 eV.", "Astatine has no stable isotope, so this crystal is radioactive."], "values": {"formation_energy_eV_per_atom": -0.639, "energy_above_hull_meV_per_atom": 0, "band_gap_eV": 0.0, "states_at_fermi_level_per_eV_per_atom": 0.52, "unenhanced_sommerfeld_coefficient_mJ_per_K2_per_mol_of_atoms": 1.22, "density_g_per_cm3": 5.14, "volume_Å3_per_atom": 26.46, "magnetic_order": "none", "formation_energy_with_spin_orbit_eV_per_atom": -0.592, "band_gap_with_spin_orbit_eV": 0.0, "states_at_fermi_level_with_spin_orbit_per_eV_per_atom": 0.52, "dimensions_of_bonding": 3, "is_polar": false, "nearest_neighbours_Å": {"C–C": 1.28, "Sr–C": 2.6, "Sr–At": 3.49}, "neighbours": {"Sr": "5 C at 2.60 to 3.00 Å and 3 At (1 at 3.49, 1 at 3.52 and 1 at 3.64 Å)", "C": "1 C at 1.28 Å and 5 Sr at 2.60 to 3.00 Å", "At": "6 Sr (2 at 3.49, 2 at 3.52 and 2 at 3.64 Å)"}, "shortest_distances_of_other_pairs_Å": {"Sr–Sr": 3.82}, "lowest_mixture_of_other_formulas": [{"formula": "Sr2C3", "space_group": "C2/m", "share_of_atoms": 0.667, "formation_energy_eV_per_atom": -0.195, "structure_is_from": "our own calculations"}, {"formula": "SrAt2", "space_group": "P-3m1", "share_of_atoms": 0.3, "formation_energy_eV_per_atom": -1.669, "structure_is_by_analogy": true}, {"formula": "Sr", "share_of_atoms": 0.033}], "energy_above_that_mixture_meV_per_atom": -9}, "structure": {"cell": {"a": 15.989, "b": 4.487, "c": 7.523, "beta": 101.33}, "sites": [["Sr", "8f", 0.1568, 0.1846, 0.145], ["C", "8f", 0.2299, 0.3567, 0.53], ["At", "4e", 0, 0.7108, 0.25]], "relaxed_in": "r²SCAN+rVV10", "before_relaxation": {"source": "a guess, made by putting other elements into another crystal's structure, with its cell estimated from like compounds, by learned potentials and a fit to DFT's volumes", "space_group": "C2/c", "cell": {"a": 16.376, "b": 4.568, "c": 7.546, "beta": 101.17}, "sites": [["Sr", "8f", 0.1576, 0.1943, 0.1476], ["C", "8f", 0.2288, 0.355, 0.5255], ["At", "4e", 0, 0.7237, 0.25]]}}, "notes_on_the_results": {"notes": ["Through its 5 C, Sr shares faces with 2 Sr, edges with 5 Sr, and corners with 4 Sr (Sr–C–Sr 109 to 114°). That count leaves out At.", "The formation energy is relative to fcc Sr (ferromagnetic in r²SCAN+rVV10, unlike the real metal; the moments lower that metal by about 8 meV per Sr atom), graphite and solid At₂ (a calculated form, as the solid has never been made).", "The relaxed crystal is itself among the listed phases, one built by analogy with a form of Sr₂C₂I.", "No moments survive from a start with parallel spins."]}, "run_times": {"relaxation_and_ground_state": ["The learned potential PET-MAD, first guess at the structure, which DFT may not use (10 atoms): 11 s on 4 vCPUs (Intel Xeon).", "Our DFT code, r²SCAN+rVV10 single point, 2 runs (10 atoms): 36 s (128 k-points, light settings) and 75 s (36 k-points, spin-polarised) on 4 vCPUs (Intel Xeon).", "Our DFT code, r²SCAN+rVV10 single point, 2 runs (10 atoms): 15 s (405 k-points) and 18 s (128 k-points, spin-polarised, light settings) on 16 vCPUs.", "Our DFT code, r²SCAN+rVV10 relaxation (10 atoms, 162 k-points, 12 steps): 2.2 min on 16 vCPUs (Intel Xeon).", "Our DFT code, r²SCAN+rVV10 single point with band energies (10 atoms, 200 k-points, bands at 278 k-points): 18 s on 16 vCPUs (AMD EPYC).", "Our DFT code, r²SCAN+rVV10 single point with density of states (10 atoms, 80 k-points, 640-point k-mesh for the density of states): 11 s on 16 vCPUs (AMD EPYC).", "Our DFT code, r²SCAN+rVV10+SOC single point with density of states (10 atoms, 80 k-points, 640-point k-mesh for the density of states): 4.1 min on 16 vCPUs (Intel Xeon).", "Together these used 2.1 vCPU-hours."]}}